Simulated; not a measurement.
{"property": "nucleation of a metal on a surface: a small cluster, flat against heaped", "metal": "Zn", "atoms": 5, "substrate": "TiN(111), with a full layer of NH in the places of the next N", "series": ["Zn clusters on TiN(111), with a full layer of NH in the places of the next N, by the number of atoms", "Clusters of 5 atoms on TiN(111), with a full layer of NH in the places of the next N, by the metal", "Clusters of 5 Zn atoms, by the substrate"], "slab": "The slab was cut from the bulk crystal, with 7 atomic layers, of which 4 are Ti. The lowest 3 are held at the bulk's places. A held layer of O covers its back. Its cell has 120 atoms. The full, ordered layer is an idealised ending.", "method": "Plane-wave PAW DFT, with a dipole correction, a 3×3 k-mesh and 0.15 eV of Gaussian smearing, from which the energies are extrapolated to none. r²SCAN+rVV10 (cutoff 570 eV) chose the structures. RPBE (510 eV) and PBEsol (510 eV) relaxed those again wherever they give a value, with no wider search. All are on r²SCAN+rVV10's lattice. In the DFT code each final energy had a search for lower electronic states with collinear spins, which doesn't try every magnetic order. There is no spin–orbit, zero-point or thermal term, and no vibrations were calculated. The free atom is in each method's lowest state, which needn't be the real atom's.", "search": "The learned potentials PET-MAD-S v1.6.0 and PET-OMat-S v1.0.0 (with D3) and a third one relaxed 470 random, grown and altered starts, and any that split or came within 4.3 Å of its periodic image was dropped. r²SCAN+rVV10 at 450 eV on a 2×2 k-mesh shifted off Γ began to relax 20 of their low structures, and went on with 9, of which 3 had the full settings. A potential also chose some of the relaxations' steps, but every structure here ends on DFT's own forces (at most 0.06 eV/Å, or 0.08 in the other relaxed methods).", "definitions": "A cluster is heaped if an atom sits on top of others, or stands over 1.2 Å above one and clearly further from the slab, so an upright one counts. Any other is called flat, and can be tilted, puckered or even three-dimensional. Either may be a saddle. One under which a bond of the slab has parted counts apart, as reacted. Reactions, alloying and defects weren't searched for. But for their difference, the energies are of the lower of flat and heaped, and a positive binding is a gain.", "known_errors": "This method missed our own marks against measurements. In r²SCAN+rVV10, dimers' binding on metals had a median error of 47% (0.09 eV; always guessing the measured median gives 34%), too strong in 6 of 14, with the right sign in 10 of 11 changes over 0.1 eV. Lone atoms' binding, nearly all on metals, had a median error of 26% (0.53 eV; always guessing the measured median gives 15%), too strong in 21 of 26, with the right sign in 48 of 62 changes over 0.1 eV. Whether the flat cluster of six is the lower gave the observed wetting in 50 of 59 pairs, and wrongly said 'wets' in 9 and 'does not wet' in 0, while guessing that metals alone are wetted gets 50. No nitride, silica or passivated face was among these. A search of twice the effort from another seed, on 25 random pairs of this sort, ended over 0.1 eV lower for 8 of 129 structures and as much higher for 1 (by at most 1.2 eV, or 11% of that one's binding against free atoms). It found 6 forms that the first hadn't, and missed 3. With a denser mesh (and a metal one layer thicker) or a wider sheet, the binding per atom of 12 clusters of four against free atoms moved by at most 0.09 eV (2%). Heaped less flat moved by at most 0.11 eV (10% of its mean size), but for one case whose new search missed the lowest heap, by 2.0 eV.", "doubts": ["Some of these results are doubtful; see the notes after them."], "energies_eV": {"heaped less flat, for the whole cluster (positive if flat is lower)": {"r²SCAN+rVV10": -0.91, "RPBE": -0.13, "PBEsol": -1.0}, "binding per atom, against lone adatoms": {"r²SCAN+rVV10": 0.44, "RPBE": 0.09, "PBEsol": 0.47}, "binding of the last atom, against a lone adatom": {"r²SCAN+rVV10": 0.64, "RPBE": -0.05, "PBEsol": 0.68}, "energy per atom over the bulk metal": {"r²SCAN+rVV10": 1.04, "RPBE": 0.65, "PBEsol": 0.98}, "binding per atom, against free atoms": {"r²SCAN+rVV10": 0.64, "RPBE": 0.09, "PBEsol": 0.6}, "binding against two clusters, of 3 and 2 atoms": {"r²SCAN+rVV10": 1.47, "PBEsol": 1.56}}, "agreement_on_the_sign": {"heaped less flat, for the whole cluster (positive if flat is lower)": "all 3 methods agree", "binding per atom, against lone adatoms": "all 3 methods agree"}, "structures_in_r²SCAN+rVV10": {"surface_cell_ang": [[10.35, 0.0], [-5.17, 8.96]], "flat": {"shape": "planar", "raised_atoms": 0, "distances_between_neighbours_ang": [2.66, 2.66, 2.67, 2.67, 2.82, 2.82, 2.96], "each_atom's_nearest_in_the_slab_ang": ["H 2.53, H 2.62, H 2.87", "H 2.59, H 2.63, H 2.72", "H 2.59, H 2.63, H 2.72", "H 2.54, H 2.63, H 2.63", "H 2.53, H 2.62, H 2.86"], "heights_over_the_clean_slab's_highest_atom_but_H_ang": [3.0, 3.02, 3.02, 2.9, 3.0], "largest_move_of_a_slab_atom_but_H_ang": 0.01, "bader_charge_e": 0.07, "atoms'_Hirshfeld_moments_muB": [0.0, 0.0, 0.0, 0.0, 0.0], "moment_of_the_cell_muB": 0.0, "work_function_eV": 3.45, "binding_within_the_cluster_lifted_off_and_frozen_eV": 1.04, "binding_of_that_frozen_cluster_to_the_slab_eV": 1.28, "distance_to_its_periodic_image_ang": 5.6, "atoms_from_its_middle_ang": ["Zn -1.84 2.15 0.01", "Zn -2.00 -0.50 0.03", "Zn 0.57 -1.98 0.03", "Zn 0.48 0.84 -0.09", "Zn 2.79 -0.52 0.01"], "nearest_slab_atoms_ang": ["H -0.30 2.50 -1.97", "H 2.31 0.99 -1.97", "H -0.37 -0.63 -1.97", "H 2.27 -2.16 -1.97", "H -3.01 0.89 -1.97", "H -0.33 -3.58 -1.96", "H -2.94 -2.08 -1.96", "H 4.86 -0.57 -1.96", "H -2.93 3.92 -1.96", "N -0.34 -0.58 -2.99", "N -0.33 2.41 -2.99", "N 2.25 0.92 -2.99"]}, "heaped": {"shape": "three-dimensional", "raised_atoms": 4, "distances_between_neighbours_ang": [2.4, 2.53, 2.54, 2.55, 2.59, 2.62, 2.63], "each_atom's_nearest_in_the_slab_ang": ["N 2.06, N 2.08, N 2.14, H 2.33, H 2.34, H 2.34", "H 2.70, H 2.96", "H 2.72", "H 2.88, H 2.94, H 2.96", "H 4.69"], "heights_over_the_clean_slab's_highest_atom_but_H_ang": [1.28, 3.41, 3.31, 3.46, 5.47], "largest_move_of_a_slab_atom_but_H_ang": 0.1, "bader_charge_e": 0.51, "atoms'_Hirshfeld_moments_muB": [0.2, 0.1, 0.1, 0.1, 0.2], "moment_of_the_cell_muB": 0.7, "work_function_eV": 3.74, "binding_within_the_cluster_lifted_off_and_frozen_eV": 1.64, "binding_of_that_frozen_cluster_to_the_slab_eV": 1.59, "distance_to_its_periodic_image_ang": 7.0, "atoms_from_its_middle_ang": ["Zn -0.31 -2.21 -2.10", "Zn -1.00 1.57 0.02", "Zn -0.19 -0.93 -0.08", "Zn 1.48 1.08 0.08", "Zn 0.03 0.49 2.08"], "nearest_slab_atoms_ang": ["N 0.55 -3.66 -3.28", "N -2.02 -2.19 -3.31", "N 0.55 -0.70 -3.34", "H -2.61 -2.16 -2.48", "H 0.88 -4.19 -2.48", "H 0.83 -0.21 -2.49", "H -2.01 0.80 -2.36", "H 0.57 2.30 -2.37", "Ti -1.18 -3.71 -4.45", "Ti 1.44 -2.18 -4.46", "Ti -1.18 -0.67 -4.46", "H 3.13 0.83 -2.37", "H -1.99 3.72 -2.36"]}}, "lone_adatom": {"binding_against_the_free_atom_eV": {"r²SCAN+rVV10": 0.21, "RPBE": 0.0, "PBEsol": 0.13}, "in_r²SCAN+rVV10": {"each_atom's_nearest_in_the_slab_ang": ["H 2.61, H 2.62, H 2.62"], "heights_over_the_clean_slab's_highest_atom_but_H_ang": [2.94], "largest_move_of_a_slab_atom_but_H_ang": 0.01, "bader_charge_e": 0.02, "atoms'_Hirshfeld_moments_muB": [0.0], "moment_of_the_cell_muB": 0.0, "work_function_eV": 2.84}}, "free_atom's_unpaired_electrons": {"r²SCAN+rVV10": 0.0, "RPBE": 0.0, "PBEsol": 0.0}, "bulk_metal_cohesive_energy_eV": {"r²SCAN+rVV10": 1.69, "RPBE": 0.74, "PBEsol": 1.58}, "clean_slab_in_r²SCAN+rVV10": {"work_function_eV": 2.51}, "other_runs": "Those of the lone adatom, the clean slab and the other references are in this pair's record of two atoms, and each smaller cluster's in its own.", "notes_on_the_results": {"doubts": ["The lowest clusters of 2 and 3 lie at another depth than this size's, by over 1.5 Å. So a binding that counts from such a one includes a change of place, and can be large and of either sign.", "The lone adatom is only metastable. A separate search found one that stretches or opens a bond of the surface, and is more strongly bound by 0.87 eV in r²SCAN+rVV10 (81% of its binding)."]}, "run_times": ["relaxations with a learned potential, and not DFT, 5 runs (125 atoms): 2 to 18 s each on one shared H100.", "search for a cluster's structures on the learned potential PET-MAD-S v1.6.0 (125 atoms): 494 s on 8 vCPUs (AMD EPYC).", "search for a cluster's structures on the learned potential PET-OMat-S v1.0.0 (125 atoms): 375 s on 8 vCPUs (Intel Xeon).", "r²SCAN+rVV10 points of a first look at a cluster, in the DFT code, 4 runs (125 atoms): 11 to 16 s each on one H100.", "r²SCAN+rVV10 points of a first look at a cluster (first steps chosen on PET-MAD-S v1.6.0, corrected to them), in the DFT code, 7 runs (125 atoms): 19 to 28 s each on one H100.", "r²SCAN+rVV10 points of a first look at a cluster (first steps chosen on PET-OMat-S v1.0.0, corrected to them), in the DFT code, 9 runs (125 atoms): 17 to 28 s each on one H100.", "r²SCAN+rVV10 points that relax a cluster (first steps chosen on PET-MAD-S v1.6.0, corrected to them), in the DFT code, 3 runs (125 atoms): 19 to 36 s each on one H100.", "r²SCAN+rVV10 points that relax a cluster (first steps chosen on PET-OMat-S v1.0.0, corrected to them), in the DFT code, 5 runs (125 atoms): 16 to 25 s each on one H100.", "r²SCAN+rVV10 points that relax a cluster, in the DFT code (125 atoms): 14 s on one H100.", "r²SCAN+rVV10 points that relax a cluster, with the search for lower states (first steps chosen on PET-MAD-S v1.6.0, corrected to them), in the DFT code, 2 runs (125 atoms): 57 to 60 s each on one H100.", "r²SCAN+rVV10 points that relax a cluster, with the search for lower states, in the DFT code (125 atoms): 130 s on one H100.", "RPBE points that relax a cluster, with the search for lower states (first steps chosen on PET-MAD-S v1.6.0, corrected to them), in the DFT code (125 atoms): 51 s on one H100.", "PBEsol points that relax a cluster, with the search for lower states (first steps chosen on PET-MAD-S v1.6.0, corrected to them), in the DFT code (125 atoms): 33 s on one H100.", "r²SCAN+rVV10 single points of a cluster lifted off its slab, with the search for lower states, in the DFT code, 2 runs (5 atoms): 12 to 13 s each on one H100.", "RPBE points that relax a cluster, with the search for lower states, in the DFT code (125 atoms): 118 s on one H100.", "PBEsol points that relax a cluster, with the search for lower states, in the DFT code (125 atoms): 37 s on one H100."]}